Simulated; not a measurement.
{"formula": "MgPtZn", "space_group": "Imma", "property": "Bader charges", "method": {"name": "r²SCAN, with Bader's analysis of the density", "program": "our DFT code", "known_error": "In our tests on over 100 crystals, our DFT code's and VASP's mean charges of an element differed by 0.01 e in the median, and by about 0.3 e at most, in perchlorates, where our DFT code's match a calculation with all the electrons."}, "notes": ["A Bader charge is not an oxidation state: in a salt it's usually smaller, and in an alloy it also counts how the atoms share the space.", "Our own script averages the atoms' charges, and gives any maximum of the density on a bond between two like atoms of a non-metal or metalloid to those atoms.", "Electrons between the atoms, as in an electride, count as an atom's unless the density has a maximum there.", "The values leave out spin–orbit coupling."], "caution": "The crystal's structure or ground state is in some doubt; see the notes after the results.", "values": {"mean_charges_e": {"Mg": 1.6, "Pt": -1.69, "Zn": 0.09}, "mean_basin_volumes_Å3": {"Mg": 6.2, "Pt": 27.4, "Zn": 14.6}}, "structure": {"cell": {"a": 4.965, "b": 5.516, "c": 7.039}, "sites": [["Mg", "4e", 0, 0.25, 0.6345], ["Pt", "4a", 0, 0, 0], ["Zn", "4c", 0.25, 0.25, 0.25]], "relaxed_in": "r²SCAN", "starting_structure": "a guess, made by putting other elements into another crystal's structure, and relaxing or resizing it with learned potentials"}, "ground_state": {"method": "r²SCAN", "program": "our DFT code", "energy_above_hull_meV_per_atom": 0, "magnetic_order": "none"}, "notes_on_the_results": {"notes": ["The remaining notes are on the crystal's structure and ground state.", "Learned potentials relaxed some other structures of this formula and put them higher, and DFT didn't calculate them, so one may still be lower."]}, "run_times": {"this_property": ["Our DFT code, r²SCAN single point with Bader charges (6 atoms, 10×10×10 k-mesh): 18 s on 4 vCPUs (AMD EPYC)."]}}